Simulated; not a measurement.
{"series": "Core-level shifts of the host's atoms around a guest on a site of Si next to an interstitial H in 4H-SiC", "what_changes": "the guest and the charge, and with them at times the shape or the kind of site", "about": "These values are gathered from the members' own records, and the series may have further members that aren't given here. A pair of members is compared in the methods that have both. The methods disagree on it if two put it in opposite orders, each by more than any stated margin, and it's otherwise too close to tell if one is within that margin. Signs are counted likewise. A percentage is null where the mean size is within the margin. Agreement between methods doesn't show that they're right.", "quantities": [{"quantity": "the C 1s shift of any C that is bonded to H, or else of the defect's own C, or else of the one whose bonds it changes most, or if our count of bonds finds none, of the one within 5.5 Å that has the largest initial-state shift, against its own site in the perfect crystal (or, if it's on none, the mean of the sites), in eV", "methods_and_checks": ["Each is a ΔSCF shift in VASP, with a whole core hole, on r²SCAN's structure in a cell of 160 sites, and is positive for a higher binding energy. A small v is a vacancy. This method missed its lab check: r²SCAN's shifts of hosts' atoms were a mean 56% off those measured for the same bonds at surfaces, at interfaces and in films, mostly too large at charged defects and too small at neutral ones, and its shifts of guests were 89% off. That of Si–H in silicon had the wrong sign, and no metal's line was checked."], "members": [{"member": "Al_Si–H_i(0)", "note": "The C is on or near a site of its own, 1.1 Å from the nearest part of the defect, and has 1 H at 1.10 Å and 3 Si at 1.88 to 1.89 Å. The site of Si that holds Al is of kind 1 of 2, which has 4 C at 1.88 to 1.89 Å in the perfect crystal. Another C shifts the other way, by -0.51 eV in r²SCAN.", "r²SCAN": 0.65, "HSE06": 0.63, "PBEsol": 0.56}, {"member": "As_Si–H_i(0)", "note": "The C is on or near a site of its own, 1.9 Å from the nearest part of the defect, and has 3 Si at 1.88 to 1.91 Å and 1 As at 1.93 Å. The site of Si that holds As is of kind 1 of 2, which has 4 C at 1.88 to 1.89 Å in the perfect crystal.", "r²SCAN": 0.52, "HSE06": 0.53, "PBEsol": 0.5}, {"member": "B_Si–H_i(0)", "note": "The C is on or near a site of its own, 1.1 Å from the nearest part of the defect, and has 1 H at 1.09 Å and 3 Si at 1.86 Å. The site of Si that holds B is of kind 2 of 2, which has 4 C at 1.89 to 1.90 Å in the perfect crystal.", "r²SCAN": 0.07, "HSE06": 0.05, "PBEsol": 0.0}, {"member": "Be_Si–H_i(-1)", "note": "The C is on or near a site of its own, 1.1 Å from the nearest part of the defect, and has 1 H at 1.08 Å and 3 Si at 1.86 Å. The site of Si that holds Be is of kind 2 of 2, which has 4 C at 1.89 to 1.90 Å in the perfect crystal.", "r²SCAN": -0.23, "HSE06": -0.27, "PBEsol": -0.29}, {"member": "Ga_Si–H_i(0)", "note": "The C is on or near a site of its own, 1.1 Å from the nearest part of the defect, and has 1 H at 1.10 Å and 3 Si at 1.87 to 1.89 Å. The site of Si that holds Ga is of kind 2 of 2, which has 4 C at 1.89 to 1.90 Å in the perfect crystal. Another C shifts the other way, by -0.29 eV in r²SCAN.", "r²SCAN": 0.56, "HSE06": 0.55, "PBEsol": 0.49}, {"member": "Ge_Si–H_i(+1)", "note": "The C is on or near a site of its own, 1.1 Å from the nearest part of the defect, and has 1 H at 1.11 Å, 3 Si at 1.93 to 2.03 Å and 1 Ge at 2.04 Å. The site of Si that holds Ge is of kind 2 of 2, which has 4 C at 1.89 to 1.90 Å in the perfect crystal.", "r²SCAN": 1.47, "HSE06": 1.46, "PBEsol": 1.38}, {"member": "Mg_Si–H_i(-1)", "note": "The C is on or near a site of its own, 1.1 Å from the nearest part of the defect, and has 1 H at 1.09 Å, 3 Si at 1.87 to 1.88 Å and 1 Mg at 2.55 Å. The site of Si that holds Mg is of kind 1 of 2, which has 4 C at 1.88 to 1.89 Å in the perfect crystal. Another C shifts the other way, by -1.59 eV in r²SCAN.", "r²SCAN": 0.07, "HSE06": 0.03, "PBEsol": -0.01}, {"member": "P_Si–H_i(0)", "note": "The C is on or near a site of its own, 2.0 Å from the nearest part of the defect, and has 3 Si at 1.90 to 1.91 Å and 1 P at 1.98 Å. The site of Si that holds P is of kind 2 of 2, which has 4 C at 1.89 to 1.90 Å in the perfect crystal. Another C's initial-state shift in r²SCAN is the other way, -0.15 eV against this one's +0.35.", "r²SCAN": 0.16, "HSE06": 0.18, "PBEsol": 0.16}, {"member": "Sc_Si–H_i(-2)", "note": "The C is on or near a site of its own, 2.1 Å from the nearest part of the defect, and has 3 Si at 1.80 to 1.83 Å and 1 Sc at 2.13 Å. The site of Si that holds Sc is of kind 1 of 2, which has 4 C at 1.88 to 1.89 Å in the perfect crystal.", "r²SCAN": -1.95, "HSE06": -1.98, "PBEsol": -1.84}, {"member": "Sc_Si–H_i(0)", "note": "The C is on or near a site of its own, 1.1 Å from the nearest part of the defect, and has 1 H at 1.08 Å, 3 Si at 1.90 to 1.91 Å and 1 Sc at 2.16 Å. The site of Si that holds Sc is of kind 1 of 2, which has 4 C at 1.88 to 1.89 Å in the perfect crystal. Another C shifts the other way, by -0.92 eV in r²SCAN.", "r²SCAN": 0.59, "HSE06": 0.59, "PBEsol": 0.52}, {"member": "Ti_Si–H_i(+1)", "note": "The C is on or near a site of its own, 1.1 Å from the nearest part of the defect, and has 1 H at 1.08 Å and 3 Si at 1.87 Å. The site of Si that holds Ti is of kind 1 of 2, which has 4 C at 1.88 to 1.89 Å in the perfect crystal.", "r²SCAN": 0.83, "HSE06": 0.81, "PBEsol": 0.73}, {"member": "Ti_Si–H_i(-1)", "note": "The C is on or near a site of its own, 2.0 Å from the nearest part of the defect, and has 3 Si at 1.84 to 1.86 Å and 1 Ti at 2.02 Å. The site of Si that holds Ti is of kind 1 of 2, which has 4 C at 1.88 to 1.89 Å in the perfect crystal.", "r²SCAN": -1.05, "HSE06": -1.06, "PBEsol": -0.99}, {"member": "V_Si–H_i(+2)", "note": "The C is on or near a site of its own, 1.1 Å from the nearest part of the defect, and has 1 H at 1.09 Å and 3 Si at 1.87 Å. The site of Si that holds V is of kind 1 of 2, which has 4 C at 1.88 to 1.89 Å in the perfect crystal.", "r²SCAN": 0.98, "HSE06": 0.98, "PBEsol": 0.88}], "agreement": {"margin": 0.1, "all methods": {"on_each_member's_sign": {"agree": 11, "disagree": 0, "too_close_to_tell": 2}, "on_each_pair's_order": {"agree": 69, "disagree": 0, "too_close_to_tell": 9}}, "HSE06 against r²SCAN": {"on_each_member's_sign": {"agree": 11, "disagree": 0, "too_close_to_tell": 2}, "on_each_pair's_order": {"agree": 69, "disagree": 0, "too_close_to_tell": 9}, "mean_difference": -0.0131, "mean_absolute_difference_as_percent_of_the_mean_size": 2.5, "mean_absolute_difference_in_changes_between_members_as_percent_of_their_mean_size": 2.2}, "PBEsol against r²SCAN": {"on_each_member's_sign": {"agree": 11, "disagree": 0, "too_close_to_tell": 2}, "on_each_pair's_order": {"agree": 69, "disagree": 0, "too_close_to_tell": 9}, "mean_difference": -0.0446, "mean_absolute_difference_as_percent_of_the_mean_size": 10.1, "mean_absolute_difference_in_changes_between_members_as_percent_of_their_mean_size": 7.0}}}, {"quantity": "the Si 2p shift of the defect's own Si, or else of the one whose bonds it changes most, or if our count of bonds finds none, of the one within 5.5 Å that has the largest initial-state shift, against its own site in the perfect crystal (or, if it's on none, the mean of the sites), in eV", "methods_and_checks": ["Each is a ΔSCF shift in VASP, with a whole core hole, on r²SCAN's structure in a cell of 160 sites, and is positive for a higher binding energy. A small v is a vacancy. This method missed its lab check: r²SCAN's shifts of hosts' atoms were a mean 56% off those measured for the same bonds at surfaces, at interfaces and in films, mostly too large at charged defects and too small at neutral ones, and its shifts of guests were 89% off. That of Si–H in silicon had the wrong sign, and no metal's line was checked. In our tests on a few gas molecules, the frozen core of this PAW file for Si made Si 2p shifts about 10% larger than all-electron ΔSCF's in PySCF with bonds to F or Cl, and about 20% with bonds to O."], "members": [{"member": "Ge_Si–H_i(+1)", "note": "The Si is on or near a site of its own, 1.8 Å from the nearest part of the defect, and has 4 C at 1.84 to 2.03 Å. It was chosen for its initial-state shift. The site of Si that holds Ge is of kind 2 of 2, which has 4 C at 1.89 to 1.90 Å in the perfect crystal.", "r²SCAN": 0.95, "HSE06": 0.98, "PBEsol": 0.9}, {"member": "Sc_Si–H_i(-2)", "note": "The Si is on or near a site of its own, 1.8 Å from the nearest part of the defect, and has 4 C at 1.83 to 1.93 Å. It was chosen for its initial-state shift. The site of Si that holds Sc is of kind 1 of 2, which has 4 C at 1.88 to 1.89 Å in the perfect crystal.", "r²SCAN": -0.97, "HSE06": -0.97, "PBEsol": -0.95}, {"member": "Ti_Si–H_i(+1)", "note": "The Si is on or near a site of its own, 2.6 Å from the nearest part of the defect, and has 4 C at 1.84 to 1.98 Å and 1 Ti at 2.57 Å. The site of Si that holds Ti is of kind 1 of 2, which has 4 C at 1.88 to 1.89 Å in the perfect crystal.", "r²SCAN": 0.59, "HSE06": 0.63, "PBEsol": 0.59}, {"member": "Ti_Si–H_i(-1)", "note": "The Si is on or near a site of its own, 1.9 Å from the nearest part of the defect, and has 4 C at 1.86 to 1.92 Å. It was chosen for its initial-state shift. The site of Si that holds Ti is of kind 1 of 2, which has 4 C at 1.88 to 1.89 Å in the perfect crystal.", "r²SCAN": -0.46, "HSE06": -0.45, "PBEsol": -0.45}, {"member": "V_Si–H_i(+2)", "note": "The Si is on or near a site of its own, 2.5 Å from the nearest part of the defect, and has 4 C at 1.84 to 1.97 Å and 1 V at 2.52 Å. The site of Si that holds V is of kind 1 of 2, which has 4 C at 1.88 to 1.89 Å in the perfect crystal.", "r²SCAN": 1.14, "HSE06": 1.19, "PBEsol": 1.1}], "agreement": {"margin": 0.1, "all methods": {"on_each_member's_sign": {"agree": 5, "disagree": 0}, "on_each_pair's_order": {"agree": 10, "disagree": 0}}, "HSE06 against r²SCAN": {"on_each_member's_sign": {"agree": 5, "disagree": 0}, "on_each_pair's_order": {"agree": 10, "disagree": 0}, "mean_difference": 0.026, "mean_absolute_difference_as_percent_of_the_mean_size": 3.2, "mean_absolute_difference_in_changes_between_members_as_percent_of_their_mean_size": 2.3}, "PBEsol against r²SCAN": {"on_each_member's_sign": {"agree": 5, "disagree": 0}, "on_each_pair's_order": {"agree": 10, "disagree": 0}, "mean_difference": -0.012, "mean_absolute_difference_as_percent_of_the_mean_size": 2.9, "mean_absolute_difference_in_changes_between_members_as_percent_of_their_mean_size": 3.4}}}]}